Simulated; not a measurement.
{"formula": "La4SnP2", "space_group": "I-42d", "property": "Bader charges", "method": {"name": "r²SCAN+rVV10, with Bader's analysis of the density", "program": "our DFT code", "known_error": "In our tests on over 100 crystals, our DFT code's and VASP's mean charges of an element differed by 0.01 e in the median, and by about 0.3 e at most, in perchlorates, where our DFT code's match a calculation with all the electrons."}, "notes": ["A Bader charge is not an oxidation state: in a salt it's usually smaller, and in an alloy it also counts how the atoms share the space.", "Our own script averages the atoms' charges, and gives any maximum of the density on a bond between two like atoms of a non-metal or metalloid to those atoms.", "Electrons between the atoms, as in an electride, count as an atom's unless the density has a maximum there.", "The values leave out spin–orbit coupling."], "caution": "The crystal's structure or ground state is in some doubt; see the notes after the results.", "values": {"mean_charges_e": {"La": 1.35, "Sn": -1.77, "P": -1.8}, "mean_basin_volumes_Å3": {"La": 24.5, "Sn": 39.4, "P": 31.4}}, "structure": {"cell": {"a": 9.326, "c": 9.212}, "sites": [["La", "16e", 0.0605, 0.1709, 0.3187], ["Sn", "4a", 0, 0, 0], ["P", "8d", 0.3704, 0.25, 0.125]], "relaxed_in": "r²SCAN+rVV10", "starting_structure": "a guess, made by putting other elements into another crystal's structure, and relaxing or resizing it with learned potentials"}, "ground_state": {"method": "r²SCAN+rVV10", "program": "our DFT code", "energy_above_hull_meV_per_atom": 77, "magnetic_order": "ferromagnetic", "kind_of_order_is_decided_in_this_method": false}, "notes_on_the_results": {"notes": ["The remaining notes are on the crystal's structure and ground state.", "The magnetic order is undecided, since a rougher run with opposed spins, which are slight within the atomic spheres, ended near or below parallel spins and wasn't followed up. DFT often gives a metal weak moments that the real one lacks, so this one's may not be real."]}, "run_times": {"this_property": ["Our DFT code, r²SCAN+rVV10 single point with Bader charges (14 atoms, 6×6×6 k-mesh, spin-polarised): 82 s on 16 vCPUs (Intel Xeon)."]}}